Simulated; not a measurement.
{"material": "amorphous Si₅₇Sc₂₉Y₈Al₆ oxide", "family": "silicate, aluminate and oxynitride glasses", "design": {"Al": 6, "Mg": 0, "Sr": 0, "La": 0, "Y": 8, "Sc": 29, "Ta": 0, "Ti": 0, "nitrogen": 0}, "nominal_atomic_percent": {"Si": 20.47, "Sc": 10.41, "Y": 2.87, "Al": 2.15, "O": 64.09}, "method": "One small cell of this glass, which a learned potential quenched from the melt. r²SCAN in the DFT code relaxed the atoms without spin, in a cell whose volume the potential had set, and HSE06 was run on the result. A gap lies between a cell's highest filled and lowest empty levels at Γ, so tail and defect states count. The formation energy is from the elements' crystals and O₂ and N₂ molecules, with no correction. The quench is many orders of magnitude faster than any real melt's, and the glass has no hydrogen or pores, so a deposited film may be denser or lighter. This composition may crystallise or unmix when it is really melted.", "check_against_measurements": "None of these values has been checked against measurements.", "atoms_in_the_cell": {"Al": 2, "O": 50, "Sc": 8, "Si": 16, "Y": 2}, "shows_crystalline_order": false, "formation_energy_ev_per_atom": -3.189, "r2scan_gap_ev": 4.379, "hse06_gap_ev": 5.616, "relaxation": {"converged": true, "steps": 9, "energy_change_ev": -0.114, "largest_force_left_ev_per_angstrom": 0.025}, "structure_from_the_learned_potential": {"cubic_cell_side_angstrom": 10.192, "positions_angstrom": {"Al": [[3.669, 3.502, 6.527], [8.719, 9.636, 6.269]], "O": [[5.74, 2.968, 3.287], [8.381, 1.753, 3.818], [0.593, 9.013, 9.647], [3.776, 7.458, 1.235], [7.357, 4.89, 2.304], [2.315, 8.587, 4.603], [2.042, 3.692, 7.225], [10.186, 4.638, 4.624], [8.609, 7.053, 3.617], [8.605, 5.978, 6.384], [5.656, 5.873, 0.441], [4.295, 5.471, 3.777], [8.657, 1.206, 6.426], [3.092, 3.224, 4.892], [8.292, 9.466, 1.848], [3.023, 9.931, 9.263], [6.268, 8.247, 3.068], [0.427, 9.68, 3.033], [4.734, 9.85, 7.226], [1.536, 3.549, 9.766], [4.538, 7.735, 8.896], [1.46, 0.965, 0.825], [2.555, 8.322, 7.282], [7.51, 8.913, 5.243], [1.377, 6.797, 2.374], [7.293, 3.792, 8.852], [3.694, 1.23, 3.165], [7.591, 3.566, 5.615], [9.452, 6.969, 0.476], [1.805, 6.637, 9.946], [9.831, 3.515, 7.868], [1.687, 0.953, 4.846], [1.586, 2.839, 2.922], [4.504, 2.29, 7.356], [5.942, 0.518, 2.017], [6.224, 1.292, 5.662], [6.162, 8.504, 0.546], [8.833, 1.925, 0.47], [6.681, 1.082, 8.306], [4.916, 4.843, 6.357], [1.929, 6.182, 5.738], [0.986, 1.285, 8.444], [7.393, 6.386, 8.504], [2.959, 4.929, 1.574], [4.298, 7.324, 5.669], [6.546, 6.325, 4.87], [8.508, 8.637, 7.665], [0.058, 9.211, 5.63], [4.51, 2.7, 1.155], [10.133, 6.698, 8.18]], "Sc": [[8.263, 4.921, 4.131], [9.337, 1.085, 2.143], [0.336, 5.061, 6.553], [5.248, 4.576, 2.146], [2.455, 2.784, 1.062], [8.328, 2.055, 8.749], [6.947, 4.735, 7.203], [9.786, 7.96, 2.28]], "Si": [[7.699, 1.937, 5.285], [6.674, 9.284, 1.861], [5.068, 1.802, 2.436], [5.054, 7.372, 0.201], [2.492, 6.457, 1.216], [1.501, 0.204, 9.611], [8.57, 7.06, 7.643], [0.426, 7.391, 9.592], [2.521, 2.007, 3.987], [5.557, 1.078, 7.172], [1.097, 9.661, 4.526], [1.092, 2.948, 8.36], [4.951, 5.971, 5.141], [3.767, 8.975, 8.171], [2.703, 7.617, 5.835], [7.248, 7.732, 4.243]], "Y": [[1.948, 5.008, 3.734], [7.806, 5.26, 0.213]]}}, "structure_relaxed_by_dft": {"cubic_cell_side_angstrom": 10.192, "positions_angstrom": {"Al": [[3.667, 3.481, 6.52], [8.729, 9.633, 6.264]], "O": [[5.725, 3.005, 3.36], [8.371, 1.783, 3.823], [0.592, 9.027, 9.627], [3.747, 7.466, 1.223], [7.381, 4.827, 2.289], [2.322, 8.594, 4.583], [2.05, 3.706, 7.225], [10.173, 4.615, 4.611], [8.596, 7.012, 3.611], [8.639, 5.99, 6.377], [5.682, 5.936, 0.469], [4.277, 5.467, 3.769], [8.662, 1.2, 6.428], [3.068, 3.227, 4.888], [8.271, 9.44, 1.884], [3.035, 9.938, 9.22], [6.255, 8.219, 3.067], [0.407, 9.675, 3.045], [4.766, 9.831, 7.211], [1.564, 3.523, 9.763], [4.536, 7.739, 8.896], [1.501, 0.962, 0.798], [2.57, 8.321, 7.258], [7.532, 8.883, 5.233], [1.358, 6.782, 2.368], [7.325, 3.814, 8.85], [3.696, 1.231, 3.192], [7.616, 3.572, 5.648], [9.438, 7.011, 0.489], [1.782, 6.642, 9.951], [9.849, 3.517, 7.869], [1.656, 0.964, 4.846], [1.61, 2.835, 2.895], [4.491, 2.262, 7.358], [5.994, 0.555, 2.116], [6.235, 1.295, 5.661], [6.095, 8.594, 0.553], [8.824, 1.894, 0.463], [6.685, 1.092, 8.311], [4.91, 4.827, 6.341], [1.911, 6.193, 5.703], [0.99, 1.289, 8.425], [7.375, 6.396, 8.458], [2.963, 4.936, 1.571], [4.297, 7.316, 5.655], [6.539, 6.298, 4.868], [8.508, 8.649, 7.671], [0.074, 9.183, 5.638], [4.539, 2.708, 1.219], [10.116, 6.701, 8.197]], "Sc": [[8.247, 4.87, 4.112], [9.29, 1.081, 2.136], [0.334, 5.042, 6.53], [5.257, 4.557, 2.162], [2.49, 2.74, 1.044], [8.325, 2.045, 8.745], [6.94, 4.749, 7.222], [9.777, 7.968, 2.319]], "Si": [[7.707, 1.943, 5.299], [6.646, 9.294, 1.896], [5.075, 1.818, 2.511], [5.036, 7.414, 0.214], [2.479, 6.456, 1.212], [1.519, 0.208, 9.579], [8.578, 7.077, 7.623], [0.411, 7.408, 9.595], [2.512, 2.003, 3.986], [5.568, 1.069, 7.166], [1.094, 9.661, 4.53], [1.106, 2.949, 8.353], [4.945, 5.955, 5.133], [3.78, 8.973, 8.146], [2.704, 7.617, 5.811], [7.243, 7.71, 4.241]], "Y": [[1.959, 4.987, 3.703], [7.795, 5.323, 0.2]]}}, "run_times": ["a learned potential's quench at 7 K/ps in LAMMPS, 4 melts to a run, 4 runs (401 atoms): 2,955 to 3,486 s each on 4 vCPUs (AMD EPYC, Intel Xeon).", "a learned potential's quench of 6 small cells in LAMMPS (78 atoms): 188 s on 4 vCPUs (AMD EPYC).", "r²SCAN relaxation, 6 runs (78 to 81 atoms): 31 to 139 s each on 16 vCPUs (AMD EPYC, Intel Xeon).", "r²SCAN single point, 6 runs (78 to 81 atoms): 6 to 13 s each on 16 vCPUs (AMD EPYC, Intel Xeon).", "HSE06 single point, 6 runs (78 to 81 atoms): 13 to 26 s each on 16 vCPUs (AMD EPYC, Intel Xeon)."]}